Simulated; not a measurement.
{"material": "amorphous Si₅₈Sr₂₈Al₈Ti₆ oxide", "family": "silicate, aluminate and oxynitride glasses", "design": {"Al": 8, "Mg": 0, "Sr": 28, "La": 0, "Y": 0, "Sc": 0, "Ta": 0, "Ti": 6, "nitrogen": 0}, "nominal_atomic_percent": {"Si": 21.64, "Sr": 10.45, "Al": 2.98, "Ti": 2.24, "O": 62.69}, "method": "One small cell of this glass, which a learned potential quenched from the melt. r²SCAN in the DFT code relaxed the atoms without spin, in a cell whose volume the potential had set, and HSE06 was run on the result. A gap lies between a cell's highest filled and lowest empty levels at Γ, so tail and defect states count. The formation energy is from the elements' crystals and O₂ and N₂ molecules, with no correction. The quench is many orders of magnitude faster than any real melt's, and the glass has no hydrogen or pores, so a deposited film may be denser or lighter. This composition may crystallise or unmix when it is really melted.", "check_against_measurements": "None of these values has been checked against measurements.", "atoms_in_the_cell": {"Al": 2, "O": 49, "Si": 17, "Sr": 8, "Ti": 2}, "shows_crystalline_order": false, "formation_energy_ev_per_atom": -3.107, "r2scan_gap_ev": 4.041, "hse06_gap_ev": 5.519, "relaxation": {"converged": true, "steps": 8, "energy_change_ev": -0.117, "largest_force_left_ev_per_angstrom": 0.041}, "structure_from_the_learned_potential": {"cubic_cell_side_angstrom": 10.504, "positions_angstrom": {"Al": [[8.137, 2.401, 8.305], [8.517, 5.603, 0.416]], "O": [[4.06, 6.683, 3.916], [9.085, 10.19, 5.12], [7.524, 9.72, 0.614], [5.747, 5.343, 7.57], [10.5, 4.366, 4.469], [6.478, 2.909, 8.077], [10.171, 5.246, 10.329], [2.768, 2.451, 3.036], [6.846, 9.814, 6.524], [5.881, 8.465, 3.443], [0.404, 7.322, 8.423], [9.099, 9.103, 7.593], [3.297, 0.529, 7.275], [9.428, 3.642, 8.329], [1.462, 4.524, 8.478], [5.19, 3.676, 3.079], [3.469, 9.271, 4.255], [4.134, 2.732, 0.809], [8.525, 1.294, 7.017], [2.06, 5.05, 5.97], [5.682, 3.575, 5.654], [1.523, 6.261, 3.544], [9.414, 9.407, 2.335], [8.258, 4.302, 1.631], [0.74, 0.089, 7.41], [4.898, 9.396, 8.396], [2.975, 7.383, 1.535], [4.381, 0.239, 1.814], [3.294, 0.586, 9.91], [1.545, 2.53, 6.775], [7.479, 2.806, 3.896], [8.479, 7.257, 0.981], [4.918, 6.667, 9.806], [9.665, 2.251, 2.603], [0.007, 6.839, 5.559], [4.99, 8.045, 6.016], [5.256, 1.288, 4.254], [7.312, 1.672, 1.641], [7.453, 5.666, 9.536], [5.777, 0.903, 10.217], [3.106, 4.856, 2.059], [2.314, 8.98, 8.861], [1.766, 0.672, 5.025], [3.814, 3.653, 7.517], [8.363, 1.427, 9.761], [0.679, 2.885, 10.399], [6.699, 7.614, 8.003], [10.026, 9.206, 10.29], [1.792, 10.439, 2.517]], "Si": [[8.922, 8.791, 0.949], [5.839, 2.771, 4.281], [0.145, 3.975, 9.371], [8.189, 2.863, 2.385], [3.433, 10.102, 8.603], [4.644, 8.155, 4.409], [6.121, 6.28, 8.843], [5.439, 3.788, 7.241], [4.369, 1.153, 0.488], [0.846, 5.623, 4.965], [8.458, 10.223, 6.609], [2.266, 3.945, 7.155], [7.28, 0.815, 0.242], [2.974, 6.368, 2.758], [3.823, 3.389, 2.278], [5.823, 8.75, 7.21], [1.875, 0.908, 6.606]], "Sr": [[7.238, 10.354, 3.568], [0.315, 0.788, 0.889], [9.97, 2.147, 5.114], [0.592, 4.149, 2.095], [0.541, 8.948, 4.141], [5.21, 8.379, 1.071], [8.981, 6.47, 7.392], [2.42, 6.64, 9.72]], "Ti": [[3.131, 0.483, 3.427], [0.285, 9.041, 8.539]]}}, "structure_relaxed_by_dft": {"cubic_cell_side_angstrom": 10.504, "positions_angstrom": {"Al": [[8.133, 2.394, 8.341], [8.529, 5.603, 0.395]], "O": [[4.068, 6.667, 3.902], [9.051, 10.195, 5.142], [7.529, 9.703, 0.627], [5.701, 5.351, 7.601], [10.498, 4.365, 4.499], [6.479, 2.928, 8.127], [10.19, 5.268, 10.312], [2.739, 2.385, 2.913], [6.835, 9.825, 6.563], [5.916, 8.424, 3.436], [0.42, 7.361, 8.413], [9.092, 9.102, 7.607], [3.279, 0.511, 7.229], [9.42, 3.637, 8.359], [1.469, 4.497, 8.489], [5.136, 3.697, 3.129], [3.515, 9.257, 4.194], [4.228, 2.769, 0.793], [8.521, 1.301, 7.038], [2.062, 5.032, 5.995], [5.737, 3.581, 5.686], [1.533, 6.23, 3.554], [9.439, 9.424, 2.336], [8.278, 4.282, 1.584], [0.714, 0.057, 7.321], [4.842, 9.374, 8.384], [2.946, 7.347, 1.528], [4.364, 0.27, 1.792], [3.34, 0.674, 9.863], [1.535, 2.512, 6.766], [7.472, 2.845, 3.866], [8.526, 7.249, 0.993], [4.919, 6.685, 9.829], [9.661, 2.252, 2.608], [0.046, 6.847, 5.571], [4.993, 8.06, 6.002], [5.273, 1.303, 4.269], [7.318, 1.66, 1.64], [7.457, 5.684, 9.523], [5.809, 0.882, 10.199], [3.093, 4.836, 2.048], [2.265, 9.077, 8.931], [1.764, 0.686, 4.978], [3.817, 3.615, 7.513], [8.399, 1.403, 9.781], [0.652, 2.881, 10.426], [6.677, 7.62, 8.01], [10.027, 9.23, 10.292], [1.783, 10.314, 2.506]], "Si": [[8.941, 8.798, 0.958], [5.838, 2.783, 4.289], [0.146, 3.967, 9.389], [8.188, 2.864, 2.367], [3.419, 10.15, 8.592], [4.665, 8.134, 4.391], [6.109, 6.292, 8.858], [5.441, 3.788, 7.26], [4.412, 1.188, 0.468], [0.863, 5.612, 4.985], [8.444, 10.232, 6.635], [2.265, 3.916, 7.16], [7.307, 0.795, 0.251], [2.973, 6.344, 2.757], [3.821, 3.378, 2.259], [5.807, 8.756, 7.214], [1.858, 0.895, 6.568]], "Sr": [[7.207, 10.362, 3.581], [0.364, 0.783, 0.925], [9.935, 2.153, 5.115], [0.585, 4.151, 2.116], [0.504, 8.945, 4.199], [5.158, 8.399, 1.092], [8.982, 6.519, 7.379], [2.436, 6.674, 9.687]], "Ti": [[3.085, 0.436, 3.402], [0.269, 9.06, 8.541]]}}, "run_times": ["a learned potential's quench at 7 K/ps in LAMMPS, 4 melts to a run, 4 runs (402 atoms): 3,498 to 4,213 s each on 4 vCPUs (AMD EPYC).", "a learned potential's quench of 6 small cells in LAMMPS (78 atoms): 209 s on 4 vCPUs (AMD EPYC).", "r²SCAN relaxation, 6 runs (78 to 80 atoms): 22 to 138 s each on 16 vCPUs (AMD EPYC, Intel Xeon).", "r²SCAN single point, 6 runs (78 to 80 atoms): 6 to 13 s each on 16 vCPUs (AMD EPYC, Intel Xeon).", "HSE06 single point, 6 runs (78 to 80 atoms): 14 to 44 s each on 16 vCPUs (AMD EPYC, Intel Xeon)."]}